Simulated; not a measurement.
{"series": "Core-level shifts of the host's atoms around native defects in bulk 2H-WS₂", "what_changes": "the defect, its site and its charge", "about": "These values are gathered from the members' own records, and the series may have further members that aren't given here. A pair of members is compared in the methods that have both. The methods disagree on it if two put it in opposite orders, each by more than any stated margin, and it's otherwise too close to tell if one is within that margin. Signs are counted likewise. A percentage is null where the mean size is within the margin. Agreement between methods doesn't show that they're right.", "quantities": [{"quantity": "the W 4f shift of the defect's own W, or else of the one whose bonds it changes most, or if our count of bonds finds none, of the one within 5.5 Å that has the largest initial-state shift, against its own site in the perfect crystal (or, if it's on none, the mean of the sites), in eV", "methods_and_checks": ["Each is a ΔSCF shift in VASP, with a whole core hole, on r²SCAN's structure in a cell of 120 sites, and is positive for a higher binding energy. A small v is a vacancy. This method missed its lab check: r²SCAN's shifts of hosts' atoms were a mean 56% off those measured for the same bonds at surfaces, at interfaces and in films, mostly too large at charged defects and too small at neutral ones, and its shifts of guests were 89% off. That of Si–H in silicon had the wrong sign, and no metal's line was checked."], "members": [{"member": "v_S(0)", "note": "The W is on or near a site of its own, 2.4 Å from the nearest part of the defect, and has 5 S at 2.37 to 2.40 Å.", "r²SCAN": -0.09, "HSE06": -0.07, "PBEsol": -0.09}, {"member": "v_S–v_S(0)", "note": "The W is on or near a site of its own, 2.3 Å from the nearest part of the defect, and has 4 S at 2.39 Å and 2 W at 2.83 Å.", "r²SCAN": -0.13, "HSE06": -0.1, "PBEsol": -0.13}, {"member": "v_S–v_W(-2)", "note": "The W is on or near a site of its own, 2.4 Å from the nearest part of the defect, and has 5 S at 2.27 to 2.40 Å. In the search for starts, another spin was too close to this closed shell to tell which is lower.", "r²SCAN": -1.26, "HSE06": -1.3, "PBEsol": -1.19}, {"member": "v_S–v_W(0)", "note": "The W is on or near a site of its own, 2.3 Å from the nearest part of the defect, and has 5 S at 2.28 to 2.42 Å. With the hole the lowest empty level lies only 0.17 eV in r²SCAN and 0.14 eV in PBEsol above the highest filled one, at this k-point. So some charge may have fallen towards that hole, or another final state may lie close by, and this shift is less sure.", "r²SCAN": 0.09, "HSE06": 0.14, "PBEsol": 0.05}, {"member": "v_W–v_W(0)", "note": "The W is on or near a site of its own, 2.8 Å from the nearest part of the defect, and has 7 S at 2.39 to 2.83 Å.", "r²SCAN": 0.31, "HSE06": 0.36, "PBEsol": 0.26}], "agreement": {"margin": 0.1, "all methods": {"on_each_member's_sign": {"agree": 2, "disagree": 0, "too_close_to_tell": 3}, "on_each_pair's_order": {"agree": 9, "disagree": 0, "too_close_to_tell": 1}}, "HSE06 against r²SCAN": {"on_each_member's_sign": {"agree": 2, "disagree": 0, "too_close_to_tell": 3}, "on_each_pair's_order": {"agree": 9, "disagree": 0, "too_close_to_tell": 1}, "mean_difference": 0.022, "mean_absolute_difference_as_percent_of_the_mean_size": 10.1, "mean_absolute_difference_in_changes_between_members_as_percent_of_their_mean_size": 6.3}, "PBEsol against r²SCAN": {"on_each_member's_sign": {"agree": 3, "disagree": 0, "too_close_to_tell": 2}, "on_each_pair's_order": {"agree": 9, "disagree": 0, "too_close_to_tell": 1}, "mean_difference": -0.004, "mean_absolute_difference_as_percent_of_the_mean_size": 8.5, "mean_absolute_difference_in_changes_between_members_as_percent_of_their_mean_size": 8.3}}}, {"quantity": "the S 2p shift of any S that is bonded to H, or else of the defect's own S, or else of the one whose bonds it changes most, or if our count of bonds finds none, of the one within 5.5 Å that has the largest initial-state shift, against its own site in the perfect crystal (or, if it's on none, the mean of the sites), in eV", "methods_and_checks": ["Each is a ΔSCF shift in VASP, with a whole core hole, on r²SCAN's structure in a cell of 120 sites, and is positive for a higher binding energy. A small v is a vacancy. This method missed its lab check: r²SCAN's shifts of hosts' atoms were a mean 56% off those measured for the same bonds at surfaces, at interfaces and in films, mostly too large at charged defects and too small at neutral ones, and its shifts of guests were 89% off. That of Si–H in silicon had the wrong sign, and no metal's line was checked. In our tests on a few gas molecules, the frozen core of this PAW file for S made S 2p shifts about 6% larger than all-electron ΔSCF's in PySCF."], "members": [{"member": "v_S(0)", "note": "The S is on or near a site of its own, 3.2 Å from the nearest part of the defect, and has 3 W at 2.37 Å. It was chosen for its initial-state shift.", "r²SCAN": -0.08, "HSE06": -0.08, "PBEsol": -0.09}, {"member": "v_S–v_S(0)", "note": "The S is on or near a site of its own, 3.0 Å from the nearest part of the defect, and has 3 W at 2.39 to 2.44 Å. It was chosen for its initial-state shift.", "r²SCAN": 0.07, "HSE06": 0.08, "PBEsol": 0.07}, {"member": "v_S–v_W(-2)", "note": "The S is on or near a site of its own, 2.4 Å from the nearest part of the defect, and has 2 W at 2.34 to 2.38 Å. In the search for starts, another spin was too close to this closed shell to tell which is lower.", "r²SCAN": -2.08, "HSE06": -2.16, "PBEsol": -2.01}, {"member": "v_S–v_W(0)", "note": "The S is on or near a site of its own, 2.5 Å from the nearest part of the defect, and has 2 W at 2.35 to 2.37 Å and 1 S at 3.04 Å.", "r²SCAN": -1.19, "HSE06": -1.22, "PBEsol": -1.14}, {"member": "v_W(0)", "note": "The S is on or near a site of its own, 2.4 Å from the nearest part of the defect, and has 2 W at 2.34 to 2.39 Å. With the hole the lowest empty level lies only 0.15 eV in r²SCAN above the highest filled one, at this k-point. So some charge may have fallen towards that hole, or another final state may lie close by, and this shift is less sure.", "r²SCAN": -1.14, "HSE06": -1.16}], "agreement": {"margin": 0.1, "all methods": {"on_each_member's_sign": {"agree": 3, "disagree": 0, "too_close_to_tell": 2}, "on_each_pair's_order": {"agree": 9, "disagree": 0, "too_close_to_tell": 1}}, "HSE06 against r²SCAN": {"on_each_member's_sign": {"agree": 3, "disagree": 0, "too_close_to_tell": 2}, "on_each_pair's_order": {"agree": 9, "disagree": 0, "too_close_to_tell": 1}, "mean_difference": -0.024, "mean_absolute_difference_as_percent_of_the_mean_size": 3.1, "mean_absolute_difference_in_changes_between_members_as_percent_of_their_mean_size": 3.9}, "PBEsol against r²SCAN": {"on_each_member's_sign": {"agree": 2, "disagree": 0, "too_close_to_tell": 2}, "on_each_pair's_order": {"agree": 6, "disagree": 0}, "mean_difference": 0.0275, "mean_absolute_difference_as_percent_of_the_mean_size": 3.8, "mean_absolute_difference_in_changes_between_members_as_percent_of_their_mean_size": 3.8}}}]}